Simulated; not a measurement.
{"series": "Single impacts of He on bare Si(100), with buckled dimers (p(2×2)), along the normal, aimed at point 1 of an evenly scattered sequence", "what_changes": "the impact's energy", "about": "These values are gathered from the members' own records, and the series may have further members that aren't given here. A pair of members is compared in the methods that have both. The methods disagree on it if two put it in opposite orders, each by more than any stated margin, and it's otherwise too close to tell if one is within that margin. Signs are counted likewise. A percentage is null where the mean size is within the margin. Agreement between methods doesn't show that they're right.", "quantities": [{"quantity": "the projectile's greatest depth beneath the host's highest atom, in Å", "methods_and_checks": ["Each value is from one trajectory of a neutral atom into a slab at rest, by Born–Oppenheimer dynamics in VASP in the functional that is named. It hasn't been checked against measurements."], "members": [{"member": "12 eV", "r²SCAN": 1.41}, {"member": "25 eV", "note": "Its own record lists a doubt.", "r²SCAN": 7.81}]}, {"quantity": "the greatest kinetic energy of any of the slab's atoms, in eV", "methods_and_checks": ["Each value is from one trajectory of a neutral atom into a slab at rest, by Born–Oppenheimer dynamics in VASP in the functional that is named. It hasn't been checked against measurements."], "members": [{"member": "12 eV", "r²SCAN": 0.84}, {"member": "25 eV", "note": "Its own record lists a doubt.", "r²SCAN": 3.42}]}, {"quantity": "the potential energy at the step with the greatest force on the projectile, in eV", "methods_and_checks": ["Single points in VASP on structures from one r²SCAN trajectory for each member, counted from the slab at rest and the projectile far away. All the methods share those structures, and what an impact leaves is partly chance, so their agreement doesn't make a jump between members a trend. No such energy has been checked against a measurement."], "members": [{"member": "12 eV", "r²SCAN": 5.99, "r²SCAN+rVV10": 5.95, "PBEsol": 5.63, "RPBE": 6.19}, {"member": "25 eV", "note": "Its own record lists a doubt.", "r²SCAN": 16.94, "r²SCAN+rVV10": 16.88, "PBEsol": 16.31, "RPBE": 17.19, "HSE06": 17.11}], "agreement": {"margin": 0.2, "all methods": {"on_each_member's_sign": {"agree": 2, "disagree": 0}, "on_each_pair's_order": {"agree": 1, "disagree": 0}}, "r²SCAN+rVV10 against r²SCAN": {"on_each_member's_sign": {"agree": 2, "disagree": 0}, "on_each_pair's_order": {"agree": 1, "disagree": 0}, "mean_difference": -0.05, "mean_absolute_difference_as_percent_of_the_mean_size": 0.4, "mean_absolute_difference_in_changes_between_members_as_percent_of_their_mean_size": 0.2}, "PBEsol against r²SCAN": {"on_each_member's_sign": {"agree": 2, "disagree": 0}, "on_each_pair's_order": {"agree": 1, "disagree": 0}, "mean_difference": -0.495, "mean_absolute_difference_as_percent_of_the_mean_size": 4.3, "mean_absolute_difference_in_changes_between_members_as_percent_of_their_mean_size": 2.5}, "RPBE against r²SCAN": {"on_each_member's_sign": {"agree": 2, "disagree": 0}, "on_each_pair's_order": {"agree": 1, "disagree": 0}, "mean_difference": 0.225, "mean_absolute_difference_as_percent_of_the_mean_size": 2.0, "mean_absolute_difference_in_changes_between_members_as_percent_of_their_mean_size": 0.5}}}]}